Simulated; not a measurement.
{"title": "Electromigration barriers: the Al interstitial in Al3Sc", "crystal": {"formula": "Al3Sc", "structure": "L12", "space group": "Pm-3m (221)", "r²SCAN conventional cell's edges in Å, and its angles": [4.087, 4.087, 4.087, 90.0, 90.0, 90.0]}, "method": "Plane-wave PAW DFT in our DFT code, in a periodic cell of 108 sites, at the perfect crystal's lattice at 0 K, with no spin–orbit coupling or zero-point energy. The learned potential PET-MAD proposed the starting structures, and gives none of the values. Structures and vibrations are r²SCAN's, without spin, with 0.25 eV of Gaussian smearing and k-points about 0.26 Å⁻¹ apart. Energies are single points on an interpolated mesh that is three times as fine, extrapolated from 0.15 eV of smearing to none, each with a search for lower electronic and magnetic states at 0.36 Å⁻¹. PBEsol and RPBE take those structures, scaled to their own volumes of the crystal. The smooth cutoff's middle is 360 eV in r²SCAN and 360 eV in the others. Each energy is corrected to zero pressure, by r²SCAN's stress and bulk modulus. The vibrations of form 2 were run separately.", "lab_check": "This method missed its lab check. The main method differed from the measured values of 12 energies of vacancies' formation and migration by 12% on average; 5 elements' activation energies of self-diffusion by 3% on average; 5 elements' diffusion coefficients at high temperatures by a factor of 6.9 on average (all too low); 7 tracers' activation energies in compounds by 27% on average (5 too high); and 4 tracers' diffusion coefficients in compounds by a factor of 110 on average (all too low). Those are in Al, Co, Cu, Mo, MoSi2, Ni2Si, Ni3Al, NiAl, TiAl and W, and we found no firm value for Ru, Rh or Ir. Only the compounds' tracers were outside our limits. Compounds were taken as exactly stoichiometric, though a slight excess of one element can move their energies by more than these misses.", "our_tests": "In r²SCAN, in five or six crystals of high symmetry, cells of over twice the size moved 24 single defects' formation energies by 2% on average (0.13 eV at most), and 10 vacancies' barriers by 2% (0.08 eV). One of those cells' 9 searches for an interstitial missed its lowest form, by 0.2 eV. Denser k-points moved such energies by under 1% on average, and prefactors by up to threefold. A second search, on another potential, repeated 20 of 20 defects' barriers, and VASP's single points differed on 13 by under 1% on average (0.04 eV at most). A search can still miss a lower form or route. ", "about": "As this defect travels it carries 1 Al atom with it. A migration barrier is the highest saddle of the lowest route found on which the defect advances without end, over the lowest form that has the same atoms, which needn't lie on that route. How much it carries depends on its number too, so the activation energy adds its formation energy, with atoms taken from or given to the bulk. That is an effective energy at 300 °C, with the chemical potentials that the bulk's single defects set at the exact composition. Rates are from classical harmonic transition-state theory, with the forms in equilibrium with each other, and are poor for barriers under about 0.15 eV. All methods use r²SCAN's vibrations of all the free atoms, in which any mode under 1.0 THz counts as that, but for a saddle's unstable one. Diffusion is that of a walk on the listed hops. A hop with no prefactor of its own takes that of r²SCAN's limiting one, and a form with no vibrations of its own takes the entropy of r²SCAN's lowest. The walk's count of parallel paths can be threefold off. The temperatures stand for a working chip, an accelerated test and the hottest step in making its wiring, at zero pressure. The current's force isn't calculated here. Lengths are in Å, volumes in Å³, charges in e and moments in μB. Bader charges are rough, and are left out where the program found their basins unstable.", "search": {"about": "The potential tried the extra atom's hops, alone and in exchange with a neighbour. The defect could have at most two further misplaced atoms or empty sites, within about 5 Å. It sought no saddle over 7 eV. r²SCAN screened the likely hops by single points, and refined the lowest routes by climbing-image elastic bands.", "on the potential": {"forms": 4, "elastic bands": 61}, "in r²SCAN": {"single points": 4, "relaxations": 3, "elastic bands": 2}}, "effective formation energy of its lowest form, eV": {"r²SCAN": 3.09, "PBEsol": 3.21, "RPBE": 2.83, "spread": "0.38 eV, or 13% of their mean size"}, "supercell": [[12.2599, 0.0, 0.0], [0.0, 12.2599, 0.0], [0.0, 0.0, 12.2599]], "perfect crystal, in r²SCAN": {"Al": {"mean Bader charge": -0.42, "mean Bader volume": 18.9}, "Sc": {"mean Bader charge": 1.26, "mean Bader volume": 11.5}}, "forms, with energies over each method's lowest": [{"form": 1, "energy, eV": {"r²SCAN": 0.0, "PBEsol": 0.0, "RPBE": 0.0}, "in r²SCAN": {"parts": [{"part": "Al interstitial", "neighbours": {"Al": "6 at 2.53"}}], "structure": {"elements, in order": "Al82Sc27", "positions": [[0.0658, 2.0956, 2.0433], [2.0955, 0.0659, 2.0433], [2.0378, 2.0378, -0.0104], [0.0103, 2.0378, 6.1244], [2.0378, 0.0103, 6.1244], [2.0378, 2.0378, 4.0969], [0.0103, 2.0378, 10.222], [2.0378, 0.0104, 10.222], [2.0507, 2.0507, 8.1732], [0.0658, 6.0777, 2.0433], [2.0587, 4.0866, 2.0432], [2.0378, 6.1354, -0.0104], [0.0103, 6.1354, 6.1244], [2.0507, 4.0867, 6.1373], [2.0378, 6.1354, 4.0969], [0.0103, 6.1354, 10.222], [2.0507, 4.0866, 10.2091], [2.0507, 6.1225, 8.1732], [0.4821, 10.2166, 2.0432], [2.0955, 8.1074, 2.0432], [2.0955, 10.2166, -0.0659], [0.0658, 10.2166, 6.1822], [2.0378, 8.1629, 6.1244], [2.0955, 10.2166, 4.1524], [0.0657, 10.2166, 10.1643], [2.0378, 8.1629, 10.222], [2.0586, 10.2166, 8.1732], [4.0866, 2.0587, 2.0432], [6.0777, 0.0658, 2.0432], [6.1354, 2.0378, -0.0104], [4.0866, 2.0507, 6.1373], [6.1354, 0.0104, 6.1244], [6.1354, 2.0378, 4.0969], [4.0866, 2.0508, 10.2091], [6.1354, 0.0104, 10.222], [6.1224, 2.0508, 8.1732], [4.0866, 6.1145, 2.0432], [6.1145, 4.0866, 2.0432], [6.1354, 6.1354, -0.0105], [4.0866, 6.1225, 6.1373], [6.1224, 4.0866, 6.1373], [6.1354, 6.1354, 4.0969], [4.0866, 6.1225, 10.2091], [6.1224, 4.0866, 10.2091], [6.1224, 6.1225, 8.1732], [4.0866, 10.2166, 2.0432], [6.0777, 8.1075, 2.0432], [6.0777, 10.2166, -0.0659], [4.0866, 10.2166, 6.1453], [6.1354, 8.1629, 6.1244], [6.0777, 10.2166, 4.1523], [4.0866, 10.2166, 10.2011], [6.1354, 8.1628, 10.222], [6.1145, 10.2166, 8.1732], [8.1074, 2.0955, 2.0432], [10.2165, 0.482, 2.0432], [10.2165, 2.0955, -0.0659], [8.1628, 2.0378, 6.1244], [10.2165, 0.0659, 6.1822], [10.2165, 2.0956, 4.1524], [8.1628, 2.0378, 10.222], [10.2165, 0.0657, 10.1643], [10.2165, 2.0587, 8.1732], [8.1074, 6.0777, 2.0432], [10.2165, 4.0866, 2.0432], [10.2165, 6.0777, -0.0659], [8.1628, 6.1354, 6.1244], [10.2165, 4.0866, 6.1453], [10.2165, 6.0777, 4.1524], [8.1628, 6.1354, 10.222], [10.2165, 4.0866, 10.2011], [10.2165, 6.1145, 8.1732], [7.6913, 10.2166, 2.0432], [10.2165, 7.6912, 2.0432], [10.2167, 10.2166, 2.0436], [8.1073, 10.2166, 6.1821], [10.2165, 8.1074, 6.1821], [10.2165, 10.2166, 4.5688], [8.1074, 10.2166, 10.1643], [10.2165, 8.1075, 10.1643], [10.2165, 10.2166, 8.1732], [-2.0434, -2.0434, -0.4819], [-0.0342, -0.0342, 4.0524], [0.0192, 0.0193, 8.1733], [0.0192, 4.0866, -0.0194], [0.0192, 4.0866, 4.1059], [-0.0008, 4.0866, 8.1732], [-0.0342, 8.2074, 0.0341], [-0.0342, 8.2075, 4.0524], [0.0192, 8.154, 8.1733], [4.0866, 0.0193, -0.0194], [4.0866, 0.0193, 4.1059], [4.0866, -0.0008, 8.1732], [4.0866, 4.0866, 0.0007], [4.0866, 4.0866, 4.0858], [4.0865, 4.0866, 8.1732], [4.0866, 8.154, -0.0194], [4.0866, 8.154, 4.1059], [4.0866, 8.174, 8.1732], [8.2073, -0.0341, 0.034], [8.2074, -0.0342, 4.0524], [8.1539, 0.0193, 8.1732], [8.1539, 4.0866, -0.0194], [8.1539, 4.0866, 4.1058], [8.174, 4.0866, 8.1732], [8.2073, 8.2073, 0.034], [8.2074, 8.2074, 4.0524], [8.1539, 8.154, 8.1732], [-0.0342, -0.0341, 0.0341]]}}}, {"form": 2, "energy, eV": {"r²SCAN": 0.08, "PBEsol": 0.04, "RPBE": 0.05}, "in r²SCAN": {"parts": [{"part": "Al interstitial", "neighbours": {"Al": "1 at 2.40, 4 at 2.52, 1 at 2.88", "Sc": "4 at 3.01"}}], "dumbbell": "Al and Al share Al's site, 2.40 Å apart along about ⟨100⟩.", "other atoms far off any site, with that distance": [["Al", 1.2]], "note": "It lies at a hop's highest point, with one unstable vibration, and so isn't counted as a resting form."}}], "hops, with energies likewise": [{"hop": 1, "from form": 2, "to form": 1, "moves": ["Al goes 0.84 Å along about ⟨100⟩", "Al goes 0.72 Å along about ⟨100⟩, from off the sites to Al's site"], "saddle, eV": {"r²SCAN": 0.08, "PBEsol": 0.04, "RPBE": 0.05}, "r²SCAN Vineyard prefactor from form 1, THz": 0.42, "note": "Its highest point is an end."}], "directions": {"in any direction": {"the hops in one period of r²SCAN's route, each in some orientation and sense": [1, 1], "limiting hop": {"r²SCAN": 1, "PBEsol": 1, "RPBE": 1}, "migration barrier, eV": {"r²SCAN": 0.08, "PBEsol": 0.04, "RPBE": 0.05, "spread": "0.04 eV, or 68% of their mean size"}, "activation energy, with its formation, eV": {"r²SCAN": 3.17, "PBEsol": 3.25, "RPBE": 2.88, "spread": "0.37 eV, or 12% of their mean size"}, "r²SCAN migration volume": 0.0, "r²SCAN barrier in the fixed cell, with the structures' own k-points and smearing, eV": {"our DFT code": 0.06, "VASP's single points on our DFT code's structures": 0.06}, "rates": {"r²SCAN unstable mode, i THz": 0.4, "r²SCAN Vineyard prefactor from form 1, in the fixed cell, THz": 0.42, "prefactor with thermal expansion, as used, THz": 0.41, "log10 of the passages over one such saddle each way, per second, over the number of defects in the lowest form": {"100 °C": {"r²SCAN": 10.6, "PBEsol": 11.1, "RPBE": 10.9, "spread": 0.5}, "300 °C": {"r²SCAN": 11.0, "PBEsol": 11.3, "RPBE": 11.1, "spread": 0.3}, "400 °C": {"r²SCAN": 11.1, "PBEsol": 11.3, "RPBE": 11.2, "spread": 0.2}}}, "log10 of the defect's own diffusion coefficient at 300 °C, in cm²/s": {"r²SCAN": -3.8, "PBEsol": -3.5, "RPBE": -3.6}, "limiting saddle, in r²SCAN": {"moving atoms": [{"element": "Al", "off the straight line": 0.0, "neighbours": {"Al": "1 at 2.40, 4 at 2.52, 1 at 2.88", "Sc": "4 at 3.01"}}, {"element": "Al", "off the straight line": 0.0, "neighbours": {"Al": "1 at 2.40, 4 at 2.52, 1 at 2.88", "Sc": "4 at 3.00"}}], "structure": {"elements, in order": "Al82Sc27", "positions": [[2.1485, -0.2927, 2.0431], [2.1484, 2.0432, -0.2935], [-0.0004, 2.0434, 6.1673], [2.0402, -0.0298, 6.1448], [2.1485, 2.0434, 4.3792], [-0.0003, 2.0434, 10.179], [2.0403, -0.0298, 10.2015], [2.0511, 2.0435, 8.1734], [-0.0003, 6.1676, 2.0433], [2.1483, 4.38, 2.0433], [2.0401, 6.145, -0.03], [0.0, 6.1101, 6.11], [2.0402, 4.1166, 6.1449], [2.0403, 6.1452, 4.1166], [-0.0002, 6.11, 10.2366], [2.0401, 4.1165, 10.2015], [2.0387, 6.1373, 8.1733], [-0.0004, 10.1793, 2.0433], [2.0512, 8.1733, 2.0435], [2.0402, 10.2018, -0.0299], [0.0001, 10.2366, 6.11], [2.0387, 8.1734, 6.1372], [2.0403, 10.2016, 4.1163], [-0.0002, 10.2367, 10.2364], [2.0387, 8.1734, 10.2093], [2.0387, 10.2095, 8.1732], [4.0813, 2.0434, 2.0433], [6.13, -0.0014, 2.0434], [6.1303, 2.0433, -0.0012], [4.1494, 2.0434, 6.1686], [6.1296, -0.0193, 6.1405], [6.1297, 2.0432, 4.0881], [4.1497, 2.0434, 10.1779], [6.1301, -0.0194, 10.2059], [6.1301, 2.0434, 8.1732], [4.1494, 6.1688, 2.0433], [6.1302, 4.0881, 2.0433], [6.13, 6.1406, -0.0193], [4.0889, 6.1394, 6.1393], [6.1299, 4.1061, 6.1406], [6.13, 6.1405, 4.1061], [4.0888, 6.1395, 10.2072], [6.1302, 4.1063, 10.2061], [6.1301, 6.1428, 8.1733], [4.1495, 10.1779, 2.0433], [6.1301, 8.1734, 2.0434], [6.1299, 10.2058, -0.0194], [4.0888, 10.2075, 6.1391], [6.1301, 8.1735, 6.1428], [6.1298, 10.2061, 4.1061], [4.0889, 10.2073, 10.2072], [6.1299, 8.1735, 10.2039], [6.13, 10.204, 8.1732], [8.1807, 2.043, 2.0437], [10.1109, -0.2899, 2.0437], [10.1113, 2.0432, -0.2906], [8.1108, 2.0433, 6.1682], [10.2197, -0.0293, 6.1444], [10.111, 2.0431, 4.3766], [8.1109, 2.0434, 10.1783], [10.2197, -0.0292, 10.2018], [10.2088, 2.0434, 8.1735], [8.1112, 6.1683, 2.0435], [10.1114, 4.3774, 2.0437], [10.22, 6.1446, -0.0292], [8.1711, 6.1393, 6.1392], [10.2198, 4.1161, 6.1442], [10.2198, 6.1445, 4.116], [8.1713, 6.1393, 10.2074], [10.22, 4.1161, 10.2021], [10.2212, 6.1372, 8.1732], [8.1105, 10.1784, 2.0434], [10.2088, 8.1731, 2.0434], [10.2196, 10.2022, -0.0295], [8.171, 10.2074, 6.1393], [10.2211, 8.1734, 6.1372], [10.2197, 10.2023, 4.1163], [8.1711, 10.2073, 10.2072], [10.2213, 8.1734, 10.2095], [10.2212, 10.2095, 8.1731], [1.205, 2.0437, 2.0427], [-1.1978, 2.0436, 2.0426], [-0.0001, 0.0954, 0.0953], [0.0005, 0.0957, 3.991], [-0.0002, -0.0099, 8.1731], [0.0003, 3.9913, 0.0954], [0.0006, 3.9913, 3.9911], [-0.0002, 4.0968, 8.1731], [-0.0001, 8.1735, -0.0099], [-0.0002, 8.1733, 4.0966], [0.0001, 8.1733, 8.1733], [4.1168, -0.0227, -0.0229], [4.1164, -0.0227, 4.1093], [4.091, -0.0115, 8.1732], [4.1167, 4.1095, -0.0229], [4.1165, 4.1096, 4.1094], [4.0912, 4.0985, 8.1733], [4.091, 8.1734, -0.0117], [4.0913, 8.1734, 4.0984], [4.066, 8.1733, 8.1733], [8.1432, -0.0229, -0.0229], [8.1425, -0.0231, 4.1099], [8.1689, -0.0113, 8.1731], [8.1435, 4.1094, -0.0226], [8.1429, 4.1095, 4.1095], [8.1691, 4.0982, 8.1733], [8.169, 8.1733, -0.0114], [8.1688, 8.1734, 4.0982], [8.1939, 8.1734, 8.1733]]}}}}, "for reference, copper's vacancy, calculated alike": {"migration barrier, eV": {"r²SCAN": 0.81, "PBEsol": 0.82, "RPBE": 0.69}, "activation energy, with its formation, eV": {"r²SCAN": 1.96, "PBEsol": 2.07, "RPBE": 1.68}}, "doubts": ["Some of these results are doubtful; see the notes after them."], "notes_on_the_results": {"doubts": ["A route's highest point is one of its forms, since no barrier beyond that was resolved.", "A limiting hop's elastic band was stopped when it had nearly converged, or the program doubted it."]}, "run_times": ["r²SCAN relaxation of the crystal, and its stresses in each functional, in our DFT code (4 atoms): 18 s on 16 vCPUs (AMD EPYC).", "r²SCAN relaxation in our DFT code, 3 runs (108 to 109 atoms): 8 to 10 s each on one H200.", "r²SCAN single point, with a search for lower electronic states, in our DFT code, 3 runs (108 to 109 atoms): 13 to 18 s each on one H200.", "PBEsol single point, with a search for lower electronic states, in our DFT code, 3 runs (108 to 109 atoms): 10 to 16 s each on one H200.", "RPBE single point, with a search for lower electronic states, in our DFT code, 3 runs (108 to 109 atoms): 11 to 16 s each on one H200.", "r²SCAN vibrations in our DFT code, 4 runs (108 to 109 atoms): 8 to 44 s each on one H200.", "search for forms and paths on a learned potential (109 atoms): 441 s on 16 vCPUs (AMD EPYC).", "r²SCAN single points on proposed structures in our DFT code (109 atoms): 43 s on 16 vCPUs (AMD EPYC).", "r²SCAN relaxation in our DFT code (109 atoms): 19 s on 16 vCPUs (AMD EPYC).", "r²SCAN climbing-image elastic band in our DFT code, 2 runs (109 atoms): 16 to 20 s each on one H200."]}